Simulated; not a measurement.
{"material": "P4/nmm LaCuOSe(102) on R-3m Ba₃Nb₂O₈(01-12)", "family": "junctions of semiconductors and insulators", "design": {"substrate": "Ba3Nb2O8", "film": "LaCuOSe", "fit": 1}, "method": "One abrupt interface between two stoichiometric slabs in vacuum, at 0 K, with the film strained to the substrate. Each crystal was relaxed beforehand in r²SCAN+rVV10 in VASP. The learned potential PET-MAD ranked its faces and endings, and with D3 chose the arrangement, and but for a ferromagnet set the film's thinning and inner displacements and each slab's far face, which DFT holds as they are. r²SCAN+rVV10 in our DFT code (PAW, 480 eV, dipole correction) relaxed up to 6 Å on each side of the interface, and the same atoms of each slab alone, for up to three pairs of endings. The values are those of the pair with the highest work of separation less what its two cuts cost in the potential. Band edges are those of the unstrained bulk crystals in HSE06, plus any spin–orbit shift from r²SCAN in VASP, lined up by the atoms' potentials in each slab's middle, and followed to the interface along any field there.", "check_against_measurements": {"summary": "The valence offsets were compared with published measurements on 103 pairs, whatever face was measured, and the conduction offsets on 40, many of them derived from measured gaps. They were 0.91 and 0.93 eV off (root mean square). Half of the valence offsets were within 0.38 eV, but 19 missed by over 1 eV, and the worst by 3.9 eV. Sorted afterwards, those with a face that is said to be made neutral by a partly filled plane, or with a warning of a field, did no better than predicting no change, and those with a gap of over 6 eV were about 1.2 eV off. The work and the dipole are unchecked. About a fifth of the library was added after this comparison: most of its magnets, ordered alloys and semimetals, every crystal of over 24 atoms, and those with Pr, Nd or a noble gas.", "properties": {"valence offset": {"bar": "missed, with a mean error in a change of 0.92 eV, against a bar of 0.35 and 1.76 for predicting no change", "least_change_taken_as_resolved": "0.95 eV"}, "conduction offset": {"bar": "missed, with a mean error in a change of 0.70 eV, against a bar of 0.35 and 1.42 for predicting no change", "least_change_taken_as_resolved": "0.95 eV"}}}, "known_limit": "Our DFT code often warns that a k-mesh, which is shifted off Γ, lacks the crystal's symmetry. For 107 bulk crystals with that warning, the HSE06 gaps were within 0.1 eV of VASP's. Its effect on the slabs is untested.", "warnings": ["Nothing tests whether the two crystals would react, or whether this interface could be grown. Other faces, endings or oxygen contents can give very different values."], "substrate": {"formula": "Ba3Nb2O8", "space_group": "R-3m", "lattice_lengths_A": [6.006, 6.006, 21.349], "face": "(01-12)", "cells_in_the_ending": 1, "outer_planes_before_relaxing": "O, BaO at 0.4 Å, Nb at 1.3 Å, BaO₂ at 2.1 Å", "hse06_gap_eV": 6.19, "spin_orbit_coupling_included": true, "bare_ionisation_energy_eV": 6.85, "bare_electron_affinity_eV": 0.66}, "film": {"formula": "LaCuOSe", "space_group": "P4/nmm", "lattice_lengths_A": [4.043, 4.043, 8.748], "face": "(102)", "cells_in_the_ending": 1, "outer_planes_before_relaxing": "CuO, LaSe at 0.6 Å, LaSe at 0.9 Å, CuO at 1.5 Å", "hse06_gap_eV": 2.62, "spin_orbit_coupling_included": true, "bare_ionisation_energy_eV": 4.48, "bare_electron_affinity_eV": 1.85}, "fit": "2 cells of LaCuOSe(102) on 2 of Ba₃Nb₂O₈(01-12), with [010] along [01-1-1], in 95.1 Å² and 216 atoms; the film is strained by +0.8% and −2.1% in the plane and +0.6% along its normal", "values": {"valence_offset_eV": 3.49, "conduction_offset_eV": -0.08, "work_of_separation_J_per_m2": 0.91, "shortest_distance_across_A": 2.51, "interface_dipole_eV": 1.12, "alignment": "between types I and II, as the two conduction edges are nearly level"}, "standard_errors": {}, "definitions": {"valence_offset_eV": "The film's valence edge less the substrate's.", "conduction_offset_eV": "The film's conduction edge less the substrate's.", "work_of_separation_J_per_m2": "The energy to part the interface into two relaxed slabs, with the film still strained.", "shortest_distance_across_A": "The shortest distance between an atom of the substrate and one of the film.", "interface_dipole_eV": "How far joining raises the film's levels against the substrate's, from where a common vacuum level puts them."}, "search": ["the learned potential PET-MAD, with D3's dispersion, relaxed 32 placings, and has a work of separation of 0.97 J/m² for this one", "Ba₃Nb₂O₈ ends, before relaxing and in one cell of its face, in O, BaO at 0.4 Å, Nb at 1.3 Å, BaO₂ at 2.1 Å", "LaCuOSe ends, before relaxing and in one cell of its face, in CuO, LaSe at 0.6 Å, LaSe at 0.9 Å, CuO at 1.5 Å"], "other_endings": [], "bonding": "shortest distance across 2.51 Å (La–O, the film's atom first); contacts within 1.17 times their covalent radii and 0.7 Å of both atoms' shortest: La–O 5.3 per nm² at 2.51–2.90 Å, O–Ba 2.1 per nm² at 2.53–3.15 Å, Cu–Ba 3.2 per nm² at 3.31–3.57 Å, Se–Ba 3.2 per nm² at 3.31–3.55 Å", "structure": {"cell_A": [[0.0, 7.916, 0.0], [-12.012, 0.0, 0.0], [0.0, 0.0, 53.76]], "symbols": "O Ba O Nb O O Ba O O Nb O Ba O O Ba O Nb O O Ba O O Nb O Ba O O Ba O Nb O O Ba O O Nb O Ba O O Ba O Nb O O Ba O O Nb O Ba O O Ba O Nb O O Ba O O Nb O Ba O O Ba O Nb O O Ba O O Nb O Ba O O Ba O Nb O O Ba O O Nb O Ba O O Ba O Nb O O Ba O O Nb O Ba O Cu O Se La La Se Cu O Cu O Se La La Se Cu O Cu O Se La La Se Cu O Cu O Se La La Se Cu O Cu O Se La La Se Cu O Cu O Se La La Se Cu O Cu O Se La La Se Cu O Cu O Se La La Se Cu O Cu O Se La La Se Cu O Cu O Se La La Se Cu O Cu O Se La La Se Cu O Cu O Se La La Se Cu O Cu O Se La La Se Cu O Cu O Se La La Se Cu O", "substrate_atoms": 104, "positions_from_the_learned_potential_A": [[-6.55, 5.89, 7.16], [-2.87, 4.95, 7.73], [-0.54, 0.85, 8.13], [-6.05, 7.05, 8.49], [-4.35, 3.4, 9.32], [-1.54, 3.59, 9.46], [-2.75, 1.13, 9.6], [-1.22, 6.67, 9.9], [-4.22, 6.82, 8.96], [-5.92, 3.26, 10.31], [-6.07, 1.65, 11.21], [-2.98, 5.16, 11.35], [-5.77, 4.55, 11.62], [-3.07, 7.82, 11.96], [-6.01, 7.22, 12.31], [-2.96, 2.88, 12.52], [-3.0, 1.22, 13.28], [-1.5, 5.68, 13.99], [-4.51, 5.68, 13.99], [-6.01, 3.36, 14.16], [-4.51, 1.04, 14.34], [-1.5, 1.04, 14.34], [-3.0, 5.5, 15.05], [-3.0, 3.85, 15.85], [-0.0, 7.45, 16.03], [-3.0, 6.83, 16.34], [-6.01, 2.17, 16.66], [-3.0, 1.55, 16.98], [-0.0, 5.15, 17.15], [-6.01, 3.49, 17.96], [-4.5, 0.05, 18.67], [-1.51, 0.05, 18.67], [-3.0, 5.64, 18.84], [-1.51, 3.31, 19.01], [-4.5, 3.31, 19.01], [-6.01, 7.78, 19.72], [-6.07, 6.09, 20.41], [-3.02, 1.79, 20.73], [-6.05, 1.14, 21.07], [-2.81, 4.4, 21.35], [-6.05, 3.84, 21.52], [-2.74, 7.35, 21.66], [-2.95, 5.77, 22.59], [-1.58, 1.93, 23.81], [-4.48, 2.23, 23.3], [-6.14, 7.91, 23.54], [-4.67, 5.66, 23.27], [-1.46, 5.57, 23.68], [-3.25, 1.84, 24.63], [-3.86, 0.17, 25.21], [-0.37, 3.89, 25.35], [-3.38, 3.35, 25.7], [-0.55, 5.89, 7.16], [-8.88, 4.95, 7.73], [-6.55, 0.85, 8.13], [-0.05, 7.05, 8.49], [-10.35, 3.4, 9.32], [-7.54, 3.59, 9.46], [-8.75, 1.13, 9.6], [-7.22, 6.67, 9.9], [-10.22, 6.82, 8.96], [-11.93, 3.26, 10.31], [-0.06, 1.65, 11.21], [-8.99, 5.16, 11.35], [-11.78, 4.55, 11.62], [-9.08, 7.82, 11.96], [-0.0, 7.22, 12.31], [-8.97, 2.88, 12.52], [-9.01, 1.22, 13.28], [-7.5, 5.68, 13.99], [-10.52, 5.68, 13.99], [-12.01, 3.36, 14.16], [-10.52, 1.04, 14.34], [-7.5, 1.04, 14.34], [-9.01, 5.5, 15.05], [-9.01, 3.85, 15.85], [-6.01, 7.45, 16.03], [-9.01, 6.83, 16.34], [-12.01, 2.17, 16.66], [-9.01, 1.55, 16.98], [-6.01, 5.15, 17.15], [-12.01, 3.49, 17.96], [-10.5, 0.05, 18.67], [-7.51, 0.05, 18.67], [-9.01, 5.64, 18.84], [-7.51, 3.31, 19.01], [-10.5, 3.31, 19.01], [-12.01, 7.78, 19.72], [-11.95, 6.12, 20.52], [-9.0, 1.77, 20.72], [-11.96, 1.2, 21.05], [-9.11, 4.5, 21.36], [-12.01, 3.85, 21.65], [-9.31, 7.47, 22.15], [-9.12, 5.73, 22.75], [-7.7, 2.41, 23.19], [-10.6, 2.18, 24.14], [-11.93, 7.83, 23.4], [-10.64, 5.36, 23.74], [-7.5, 5.62, 23.62], [-8.81, 2.2, 24.65], [-8.18, 0.65, 25.42], [-5.84, 4.09, 24.92], [-8.23, 3.43, 25.94], [-5.0, 7.55, 46.04], [-11.17, 7.54, 46.6], [-2.61, 7.55, 46.21], [-8.94, 7.54, 45.9], [-0.09, 1.61, 45.82], [-6.31, 1.61, 45.8], [-3.63, 1.61, 45.09], [-9.84, 1.61, 45.11], [-2.44, 7.55, 43.73], [-8.46, 7.54, 43.65], [-11.99, 7.54, 43.18], [-6.16, 7.54, 43.01], [-9.38, 1.6, 42.76], [-3.54, 1.61, 42.63], [-1.1, 1.61, 42.18], [-7.1, 1.61, 42.16], [-11.7, 7.55, 40.68], [-5.69, 7.54, 40.69], [-9.23, 7.54, 40.19], [-3.41, 7.55, 40.04], [-6.61, 1.6, 39.83], [-0.79, 1.62, 39.68], [-10.34, 1.61, 39.18], [-4.33, 1.61, 39.17], [-8.93, 7.55, 37.7], [-2.92, 7.54, 37.71], [-6.46, 7.54, 37.2], [-0.64, 7.55, 37.05], [-3.84, 1.6, 36.84], [-10.03, 1.62, 36.69], [-7.57, 1.61, 36.19], [-1.56, 1.61, 36.19], [-6.16, 7.55, 34.71], [-0.15, 7.54, 34.72], [-3.7, 7.54, 34.22], [-9.88, 7.55, 34.06], [-1.07, 1.6, 33.86], [-7.27, 1.62, 33.7], [-4.8, 1.61, 33.21], [-10.81, 1.61, 33.2], [-3.43, 7.54, 31.73], [-9.38, 7.54, 31.74], [-0.97, 7.55, 31.31], [-7.12, 7.55, 30.96], [-10.32, 1.6, 30.89], [-4.56, 1.58, 30.66], [-2.12, 1.64, 30.29], [-8.06, 1.61, 30.19], [-1.11, 7.57, 28.89], [-6.69, 7.52, 28.54], [-10.21, 7.52, 28.19], [-4.51, 7.58, 27.53], [-7.64, 1.65, 27.82], [-1.89, 1.6, 27.72], [-11.54, 1.49, 27.88], [-5.43, 1.77, 27.07], [-5.0, 3.59, 46.04], [-11.17, 3.58, 46.6], [-2.61, 3.59, 46.21], [-8.94, 3.58, 45.9], [-0.09, 5.57, 45.82], [-6.31, 5.57, 45.8], [-3.63, 5.57, 45.09], [-9.84, 5.56, 45.11], [-2.44, 3.59, 43.73], [-8.46, 3.58, 43.65], [-11.99, 3.58, 43.18], [-6.16, 3.58, 43.01], [-9.38, 5.56, 42.76], [-3.54, 5.57, 42.63], [-1.1, 5.56, 42.18], [-7.1, 5.56, 42.16], [-11.7, 3.59, 40.68], [-5.69, 3.58, 40.69], [-9.23, 3.58, 40.19], [-3.41, 3.59, 40.04], [-6.61, 5.56, 39.83], [-0.79, 5.57, 39.68], [-10.34, 5.56, 39.18], [-4.33, 5.57, 39.17], [-8.93, 3.59, 37.7], [-2.92, 3.58, 37.71], [-6.46, 3.58, 37.2], [-0.64, 3.59, 37.05], [-3.84, 5.56, 36.84], [-10.03, 5.57, 36.69], [-7.57, 5.56, 36.19], [-1.56, 5.57, 36.19], [-6.16, 3.59, 34.71], [-0.15, 3.58, 34.72], [-3.7, 3.58, 34.22], [-9.88, 3.59, 34.06], [-1.07, 5.56, 33.86], [-7.27, 5.57, 33.7], [-4.8, 5.56, 33.21], [-10.81, 5.57, 33.2], [-3.51, 3.59, 31.69], [-9.39, 3.59, 31.74], [-0.99, 3.58, 31.33], [-7.12, 3.59, 31.05], [-10.33, 5.57, 30.91], [-4.56, 5.59, 30.68], [-2.09, 5.53, 30.28], [-8.08, 5.57, 30.16], [-0.9, 3.58, 28.9], [-6.68, 3.63, 28.74], [-10.44, 3.59, 28.25], [-4.38, 3.57, 28.07], [-7.69, 5.52, 27.85], [-1.97, 5.61, 27.75], [-11.62, 5.68, 28.04], [-5.44, 5.48, 27.02]], "relaxed_positions_A": [[-6.55, 5.89, 7.16], [-2.87, 4.95, 7.73], [-0.54, 0.85, 8.13], [-6.05, 7.05, 8.49], [-4.35, 3.4, 9.32], [-1.54, 3.59, 9.46], [-2.75, 1.13, 9.6], [-1.22, 6.67, 9.9], [-4.22, 6.82, 8.96], [-5.92, 3.26, 10.31], [-6.07, 1.65, 11.21], [-2.98, 5.16, 11.35], [-5.77, 4.55, 11.62], [-3.07, 7.82, 11.96], [-6.01, 7.22, 12.31], [-2.96, 2.88, 12.52], [-3.0, 1.22, 13.28], [-1.5, 5.68, 13.99], [-4.51, 5.68, 13.99], [-6.01, 3.36, 14.16], [-4.51, 1.04, 14.34], [-1.5, 1.04, 14.34], [-3.0, 5.5, 15.05], [-3.0, 3.85, 15.85], [0.0, 7.45, 16.03], [-3.0, 6.83, 16.34], [-6.01, 2.17, 16.66], [-3.0, 1.55, 16.98], [0.0, 5.15, 17.15], [-6.01, 3.49, 17.96], [-4.5, 0.05, 18.67], [-1.51, 0.05, 18.67], [-3.0, 5.64, 18.84], [-1.51, 3.31, 19.01], [-4.5, 3.31, 19.01], [-6.01, 7.78, 19.72], [-6.08, 6.08, 20.38], [-3.02, 1.79, 20.76], [-6.05, 1.14, 21.07], [-2.83, 4.39, 21.35], [-6.05, 3.85, 21.54], [-2.75, 7.32, 21.59], [-2.95, 5.77, 22.57], [-1.6, 1.94, 23.74], [-4.49, 2.24, 23.28], [-6.14, 7.93, 23.57], [-4.67, 5.67, 23.25], [-1.45, 5.57, 23.64], [-3.25, 1.85, 24.6], [-3.85, 0.17, 25.17], [-0.4, 3.89, 25.36], [-3.35, 3.37, 25.66], [-0.55, 5.89, 7.16], [-8.88, 4.95, 7.73], [-6.55, 0.85, 8.13], [-0.05, 7.05, 8.49], [-10.35, 3.4, 9.32], [-7.54, 3.59, 9.46], [-8.75, 1.13, 9.6], [-7.22, 6.67, 9.9], [-10.22, 6.82, 8.96], [-11.93, 3.26, 10.31], [-0.06, 1.65, 11.21], [-8.99, 5.16, 11.35], [-11.78, 4.55, 11.62], [-9.08, 7.82, 11.96], [-0.0, 7.22, 12.31], [-8.97, 2.88, 12.52], [-9.01, 1.22, 13.28], [-7.5, 5.68, 13.99], [-10.52, 5.68, 13.99], [-12.01, 3.36, 14.16], [-10.52, 1.04, 14.34], [-7.5, 1.04, 14.34], [-9.01, 5.5, 15.05], [-9.01, 3.85, 15.85], [-6.01, 7.45, 16.03], [-9.01, 6.83, 16.34], [-12.01, 2.17, 16.66], [-9.01, 1.55, 16.98], [-6.01, 5.15, 17.15], [-12.01, 3.49, 17.96], [-10.5, 0.05, 18.67], [-7.51, 0.05, 18.67], [-9.01, 5.64, 18.84], [-7.51, 3.31, 19.01], [-10.5, 3.31, 19.01], [-12.01, 7.78, 19.72], [-11.95, 6.11, 20.48], [-9.0, 1.78, 20.74], [-11.96, 1.19, 21.05], [-9.12, 4.49, 21.34], [-12.01, 3.86, 21.69], [-9.31, 7.46, 22.1], [-9.11, 5.73, 22.73], [-7.69, 2.42, 23.17], [-10.6, 2.22, 24.09], [-11.91, 7.83, 23.44], [-10.62, 5.36, 23.73], [-7.49, 5.62, 23.59], [-8.81, 2.23, 24.63], [-8.2, 0.67, 25.39], [-5.82, 4.11, 24.93], [-8.22, 3.45, 25.91], [-4.99, 7.56, 46.04], [-11.16, 7.56, 46.6], [-2.6, 7.56, 46.21], [-8.93, 7.56, 45.9], [-0.08, 1.62, 45.82], [-6.3, 1.62, 45.8], [-3.62, 1.63, 45.09], [-9.83, 1.62, 45.11], [-2.43, 7.57, 43.73], [-8.46, 7.56, 43.64], [-11.98, 7.56, 43.17], [-6.15, 7.56, 43.01], [-9.37, 1.62, 42.75], [-3.53, 1.63, 42.63], [-1.09, 1.62, 42.18], [-7.09, 1.62, 42.16], [-11.69, 7.57, 40.68], [-5.68, 7.56, 40.69], [-9.22, 7.56, 40.19], [-3.4, 7.57, 40.03], [-6.6, 1.61, 39.83], [-0.78, 1.63, 39.67], [-10.33, 1.62, 39.18], [-4.32, 1.62, 39.17], [-8.92, 7.57, 37.69], [-2.91, 7.56, 37.7], [-6.45, 7.56, 37.2], [-0.63, 7.57, 37.05], [-3.83, 1.61, 36.84], [-10.03, 1.63, 36.69], [-7.56, 1.62, 36.19], [-1.55, 1.62, 36.18], [-6.16, 7.57, 34.71], [-0.14, 7.56, 34.72], [-3.69, 7.56, 34.21], [-9.88, 7.57, 34.06], [-1.07, 1.61, 33.85], [-7.26, 1.63, 33.7], [-4.79, 1.62, 33.2], [-10.8, 1.62, 33.2], [-3.44, 7.56, 31.73], [-9.38, 7.56, 31.72], [-0.96, 7.56, 31.3], [-7.11, 7.57, 30.97], [-10.32, 1.62, 30.88], [-4.54, 1.6, 30.64], [-2.1, 1.64, 30.27], [-8.05, 1.63, 30.17], [-1.08, 7.6, 28.89], [-6.67, 7.55, 28.53], [-10.23, 7.55, 28.13], [-4.5, 7.6, 27.54], [-7.63, 1.67, 27.81], [-1.86, 1.61, 27.66], [-11.53, 1.53, 27.89], [-5.41, 1.79, 27.02], [-4.99, 3.61, 46.04], [-11.16, 3.6, 46.6], [-2.6, 3.6, 46.21], [-8.93, 3.6, 45.9], [-0.08, 5.58, 45.82], [-6.3, 5.58, 45.8], [-3.62, 5.58, 45.09], [-9.83, 5.58, 45.11], [-2.43, 3.61, 43.73], [-8.46, 3.6, 43.64], [-11.98, 3.6, 43.17], [-6.15, 3.6, 43.01], [-9.37, 5.58, 42.75], [-3.53, 5.59, 42.63], [-1.09, 5.58, 42.18], [-7.09, 5.58, 42.16], [-11.69, 3.61, 40.68], [-5.68, 3.6, 40.69], [-9.22, 3.6, 40.19], [-3.4, 3.61, 40.03], [-6.6, 5.57, 39.83], [-0.78, 5.59, 39.67], [-10.33, 5.58, 39.18], [-4.32, 5.58, 39.17], [-8.92, 3.61, 37.69], [-2.91, 3.6, 37.7], [-6.45, 3.6, 37.2], [-0.63, 3.61, 37.05], [-3.83, 5.57, 36.84], [-10.03, 5.59, 36.69], [-7.56, 5.58, 36.19], [-1.55, 5.58, 36.18], [-6.16, 3.61, 34.71], [-0.14, 3.6, 34.72], [-3.69, 3.6, 34.21], [-9.88, 3.61, 34.06], [-1.07, 5.57, 33.85], [-7.26, 5.59, 33.7], [-4.79, 5.58, 33.2], [-10.8, 5.58, 33.2], [-3.51, 3.6, 31.71], [-9.39, 3.61, 31.72], [-0.99, 3.6, 31.3], [-7.11, 3.61, 31.06], [-10.34, 5.59, 30.9], [-4.54, 5.6, 30.67], [-2.1, 5.57, 30.24], [-8.07, 5.59, 30.15], [-0.92, 3.6, 28.88], [-6.67, 3.65, 28.72], [-10.44, 3.62, 28.21], [-4.37, 3.6, 28.07], [-7.69, 5.54, 27.86], [-1.95, 5.64, 27.71], [-11.63, 5.7, 28.02], [-5.43, 5.52, 26.99]], "largest_force_eV_per_A": 0.038}, "run_times": ["structure search with the learned potential PET-MAD and D3 (216 atoms): 521 s on 16 vCPUs (AMD EPYC).", "r²SCAN+rVV10 potentials and edges of a bulk crystal in our DFT code, 2 runs (8 to 13 atoms): 5 to 6 s each on 16 vCPUs (AMD EPYC).", "HSE06 band edges of a bulk crystal in our DFT code, 2 runs (8 to 13 atoms): 11 to 14 s each on 16 vCPUs (AMD EPYC, Intel Xeon).", "r²SCAN+rVV10 relaxation of a slab in our DFT code, 3 runs (104 to 216 atoms): 68 to 2,240 s each on 16 vCPUs (AMD EPYC, Intel Xeon).", "r²SCAN+rVV10 single point of a slab in our DFT code, 3 runs (104 to 216 atoms): 74 to 1,193 s each on 16 vCPUs (AMD EPYC, Intel Xeon)."]}